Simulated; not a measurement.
{"film": "amorphous Ga₂O₃", "defect": "two H in an oxygen vacancy", "series": "Pairs of H in oxygen vacancies in amorphous Ga₂O₃, from site to site", "method": "Plane-wave PAW DFT in our DFT code, at the one k-point (¼, ¼, ¼) and at the film's own fixed lattice. r²SCAN found the structures, with the middle of a smooth cutoff at 330 eV in the searches and then at 540 eV. HSE06, DD-PBE0 and HISS are single points at those structures, at 510 eV. DD-PBE0 has 1/ε∞ = 0.307 of exact exchange, by the film's calculated ε∞, and HISS is a double range-separated hybrid. An even number of electrons was relaxed without spin, and then tested for a lower magnetic state in r²SCAN, but in the hybrids only at saddles with a narrow gap. \"HSE06, relaxed\" is no single point, but has each structure converged again in HSE06. At each charge DFT relaxed starting structures about the site, and for a full shell that stayed there a learned potential proposed more. The lowest form at the site was taken, which needn't be the lowest in the cell. Where hops were searched, it then settled, step by step, into any lower minimum that it reaches with its electrons kept, either over less than 0.2 eV or, if that minimum is no hop away, by a way no higher than its lowest hop. Values are for the settled form unless they say otherwise. At charge 0 only forms with both H on metals were searched, and others may lie lower. At +2, which was searched less widely, the pair is H₂, or one H on metal with a hydroxyl near it. A hop moves an O or H by over 1.5 Å to another site, or changes what an H is bonded to. It keeps any trapped electrons at every minimum and saddle on its way, and in r²SCAN has a barrier back of at least 0.15 eV. Its barrier is r²SCAN's highest saddle over the start, with no zero-point energy or correction for images. Where it has several, those within 0.1 eV of that one were tested too, and some lower ones, as where its prefactor is large. Its rate adds the waiting time over any of them that lengthens the wait by a quarter or more in some method. An untested one may still be the slowest. A rate is along that one way, and counts no time in any minimum but the start. A hop's end may fall further. A single hop may be undone, so these aren't the activation energies of diffusion. Climbing-image nudged elastic bands (NEBs) ran towards the likeliest neighbouring minima. A saddle was sought at each hump, and any that converged was relaxed down both sides, until saddles, or NEBs with no hump, joined the two ends, or a few rounds had run. The lowest hops found are given, with each sort of end in turn. Rates are from harmonic transition-state theory with quantum modes and no thermal expansion, times Skodje and Truhlar's tunnelling factor for a parabolic barrier. A prefactor is one saddle's rate divided by exp(−barrier/kT), so it includes the zero-point energy, which the barrier leaves out. Every method's rate has r²SCAN's prefactor, in which any other mode within 15 cm⁻¹ of zero counts as 15. The modes are the whole cell's, at the lower cutoff. Structures and charges are r²SCAN's. In, Ga and Zn count as bonded to O within 2.65, 2.35 and 2.5 Å, and to H within 2.45, 2.2 and 2.25. A bond to O is broken or made if it passes that by 0.15 Å on both sides. Coordinates are in Å from the O, the vacant site, the H or the middle of two H.", "film's_making": "The film is modelled by 8 cubic, periodic and stoichiometric cells of 180 atoms, with no surface and no hydrogen of their own. A learned potential cooled each from a melt, at 10 K/ps from 1,900 to 700 K, at no pressure. r²SCAN relaxed the cells to zero pressure, though a cube keeps a shear stress of about 1 GPa, and aged them: it put a vacancy (neutral, and +2) or a proton at each O, or a hydride beside each metal atom, relaxed, undid that and relaxed again, and kept any form that was over 0.04 eV lower with no O–O or metal–metal bond. A wider search can still find lower ones. A sputtered or ALD film isn't made so, and its structure may differ.", "known_errors": "At 34 sites r²SCAN's search was repeated with twice the effort and another seed. Of their 50 lowest barriers, 37 stayed within 0.05 eV. The rest moved by a median of 24%, and three several-fold, mostly as the defect began in another form. At the full cutoff and with opposite finite differences, 12 hops' r²SCAN prefactors moved by 0.08 of a decade (root mean square; 20%), but the harmonic approximation itself wasn't tested. Converged again in cells eight times as large, in r²SCAN at the lower cutoff, 61 barriers moved by 0.10 eV (root mean square; 12% of their mean), and most where the defect rearranges the film widely. Nine more had saddles whose filled level lay over r²SCAN's conduction edge or within 0.3 eV of it, and at least four of those ionised. Even with their electrons kept at the defect, the nine fell by 25% on average (17% in HSE06 at those structures), and two by over 75%. At the same structures, 31 r²SCAN barriers differed in VASP by 0.05 eV (root mean square; 6%). Against the RPA at the same structures, 36 barriers of defects with H were on average 12% lower in r²SCAN, and 7 to 8% in HSE06 and DD-PBE0, while HISS's scattered by 12%. For 24 of bare vacancies, the root mean square difference was 5% in HSE06 and DD-PBE0, 10% in r²SCAN and 14% in HISS.", "lab_check": "We found no measured barrier or rate that is known to be this defect's, so these values are unchecked. Models of films' anneals and transistors' drift that were built on like calculations have missed their tests against measurements.", "cell": {"atoms": "Ga72 O108", "side_Å": 12.87, "film's_density_g/cm³": 5.26}, "site": "cell 5, site 136 (Ga3), an O that was chosen at random, apart from its cell's others", "charges": [{"charge": "0", "start": {"vacant_O_site_in_the_perfect_film": {"its_metals_(and_how_many_O_each_has)": "Ga at 1.83 Å (4 O), Ga at 1.91 Å (5 O), Ga at 1.92 Å (5 O)", "Bader_charge_e": -1.31, "electron's_potential_energy_over_the_mean_at_O_eV": -0.3}, "hydrogen_is": "two H on metals", "hydrogen": [{"nearest_O_Å": 2.62, "its_metals": "Ga at 1.60 Å (3 O), Ga at 1.98 Å (4 O)", "other_H_Å": 2.776, "Bader_charge_e": -0.43}, {"nearest_O_Å": 2.304, "its_metals": "Ga at 1.55 Å (3 O)", "other_H_Å": 2.776, "Bader_charge_e": -0.39}]}, "search": "61 relaxations at neighbouring places, 28 NEBs and 35 saddles", "hops": [{"hop": "H moves among the metals", "saddles_on_the_way": 1, "H_moves_Å": [0.09, 2.0], "film's_change": {"furthest_move": "O by 1.64 Å", "move_over_0.5_Å": "4 O and 2 Ga", "bonds_broken": "3 Ga–O", "bonds_made": "2 Ga–O"}, "saddle": {"its_unstable_mode_moves_most": "O", "hydrogen": [{"nearest_O_Å": 2.621, "its_metals": "Ga at 1.61 Å (3 O), Ga at 1.99 Å (4 O)", "other_H_Å": 4.251, "Bader_charge_e": -0.44}, {"nearest_O_Å": 2.591, "its_metals": "Ga at 1.65 Å (3 O), Ga at 1.89 Å (3 O)", "other_H_Å": 4.251, "Bader_charge_e": -0.44}], "moving_O's_metals": "Ga at 1.81 Å (3 O), Ga at 1.86 Å (5 O)", "atoms_within_3.5_Å_of_the_moving_O_xyz": "O 0.00 0.00 0.00; Ga -0.14 -0.06 -1.80; Ga -1.19 -0.31 1.39; Ga -1.24 2.06 -0.26; Ga 1.38 -2.02 0.62; O 0.44 -1.36 2.13; H -1.06 1.30 -1.98; O -1.33 1.63 1.57; O 2.61 -0.56 0.37; O -2.65 -0.66 0.07; O 1.57 0.35 -2.50; O -1.00 -1.56 -2.39; O 1.19 -2.56 -1.17; Ga 2.45 0.22 2.02; O 2.70 1.99 -0.34; Ga 3.13 0.35 -1.26; O -0.08 3.38 -0.42; Ga -2.63 -1.69 -1.51", "imaginary_wavenumber_cm⁻¹": 200}, "end": {"hydrogen_is": "two H on metals", "hydrogen": [{"nearest_O_Å": 2.618, "its_metals": "Ga at 1.62 Å (3 O), Ga at 1.91 Å (4 O)", "other_H_Å": 4.669, "Bader_charge_e": -0.45}, {"nearest_O_Å": 2.709, "its_metals": "Ga at 1.67 Å (3 O), Ga at 1.74 Å (3 O)", "other_H_Å": 4.669, "Bader_charge_e": -0.47}]}, "end_over_the_start_eV": {"r²SCAN": -0.1, "HSE06": -0.04, "DD-PBE0": -0.01, "HISS": 0.05, "HSE06, relaxed": -0.03}, "barrier_eV": {"r²SCAN": 0.66, "HSE06": 0.73, "DD-PBE0": 0.78, "HISS": 0.87, "HSE06, relaxed": 0.75}, "barrier's_range_across_methods": {"eV": 0.22, "percent_of_their_mean": 29}, "zero-point_change_eV": -0.05, "rates": {"100 °C": {"prefactor_THz": 15.0, "log10_of_the_rate_per_second": {"r²SCAN": 4.3, "HSE06": 3.3, "DD-PBE0": 2.7, "HISS": 1.4, "HSE06, relaxed": 3.1}, "range_in_decades": 2.9, "H's_rate_over_D's": 1.1}, "250 °C": {"prefactor_THz": 12.0, "log10_of_the_rate_per_second": {"r²SCAN": 6.8, "HSE06": 6.0, "DD-PBE0": 5.6, "HISS": 4.7, "HSE06, relaxed": 5.8}, "range_in_decades": 2.1, "H's_rate_over_D's": 1.1}, "400 °C": {"prefactor_THz": 10.0, "log10_of_the_rate_per_second": {"r²SCAN": 8.1, "HSE06": 7.5, "DD-PBE0": 7.2, "HISS": 6.5, "HSE06, relaxed": 7.4}, "range_in_decades": 1.6, "H's_rate_over_D's": 1.1}}}, {"hop": "from two H on metals to H₂", "saddles_on_the_way": 1, "H_moves_Å": [3.11, 0.61], "film's_change": {"furthest_move": "Ga by 1.15 Å", "move_over_0.5_Å": "2 Ga", "bonds_broken": "1 Ga–O"}, "saddle": {"its_unstable_mode_moves_most": "H", "hydrogen": [{"nearest_O_Å": 2.443, "its_metals": "Ga at 1.81 Å (3 O)", "other_H_Å": 1.086, "Bader_charge_e": -0.1}, {"nearest_O_Å": 2.45, "its_metals": "Ga at 1.73 Å (3 O)", "other_H_Å": 1.086, "Bader_charge_e": -0.29}], "atoms_within_3.5_Å_of_the_moving_H_xyz": "H 0.00 0.00 0.00; H 0.10 0.06 1.08; Ga 0.81 -0.88 -1.36; Ga 0.21 1.87 -1.38; O 1.11 2.16 0.30; O 2.49 -0.50 -0.55; Ga 2.49 0.97 0.62; Ga 0.77 -0.34 2.63; O 0.47 -2.70 -1.05; O -3.04 0.05 -0.17; O -1.50 2.43 -1.09; O 0.03 -2.00 2.61; Ga -2.80 1.81 0.10; O 2.59 0.07 2.27", "imaginary_wavenumber_cm⁻¹": 840}, "end": {"hydrogen_is": "H₂", "hydrogen": [{"nearest_O_Å": 2.328, "other_H_Å": 0.75, "Bader_charge_e": 0.0}, {"nearest_O_Å": 2.141, "other_H_Å": 0.75, "Bader_charge_e": -0.01}], "trapped_electrons": {"of_the_highest_filled_level": "Ga with 3 O has 26% (and gains 0.75 e), Ga with 4 O has 18% (and gains 0.49 e)", "closest_of_those_metals": "Ga–Ga at 2.48 Å, against 3.13 in the perfect film"}}, "end_over_the_start_eV": {"r²SCAN": 0.1, "HSE06": 0.09, "DD-PBE0": 0.1, "HISS": 0.1, "HSE06, relaxed": 0.1}, "barrier_eV": {"r²SCAN": 1.26, "HSE06": 1.33, "DD-PBE0": 1.41, "HISS": 1.52, "HSE06, relaxed": 1.34}, "barrier's_range_across_methods": {"eV": 0.26, "percent_of_their_mean": 19}, "zero-point_change_eV": -0.09, "rates": {"100 °C": {"prefactor_THz": 62.0, "log10_of_the_rate_per_second": {"r²SCAN": -3.2, "HSE06": -4.2, "DD-PBE0": -5.3, "HISS": -6.7, "HSE06, relaxed": -4.3}, "range_in_decades": 3.5, "H's_rate_over_D's": 3.0}, "250 °C": {"prefactor_THz": 26.0, "log10_of_the_rate_per_second": {"r²SCAN": 1.3, "HSE06": 0.6, "DD-PBE0": -0.2, "HISS": -1.2, "HSE06, relaxed": 0.5}, "range_in_decades": 2.5, "H's_rate_over_D's": 2.2}, "400 °C": {"prefactor_THz": 17.0, "log10_of_the_rate_per_second": {"r²SCAN": 3.8, "HSE06": 3.3, "DD-PBE0": 2.6, "HISS": 1.9, "HSE06, relaxed": 3.2}, "range_in_decades": 1.9, "H's_rate_over_D's": 1.8}}}, {"hop": "from two H on metals to one H on metal and a hydroxyl", "saddles_on_the_way": 1, "H_moves_Å": [2.78, 0.06], "film's_change": {"furthest_move": "Ga by 0.35 Å"}, "saddle": {"its_unstable_mode_moves_most": "H", "hydrogen": [{"nearest_O_Å": 1.437, "next_O_Å": 2.5, "between_those_O_Å": 3.15, "nearest_O's_metals": "Ga at 1.84 Å (4 O), Ga at 1.91 Å (4 O)", "its_metals": "Ga at 1.86 Å (3 O)", "other_H_Å": 3.937, "Bader_charge_e": 0.08}, {"nearest_O_Å": 2.306, "its_metals": "Ga at 1.55 Å (3 O)", "other_H_Å": 3.937, "Bader_charge_e": -0.38}], "atoms_within_3.5_Å_of_the_moving_H_xyz": "H 0.00 0.00 0.00; O -0.26 0.86 -1.12; Ga 0.99 -1.32 0.86; O 1.98 -1.33 -0.77; Ga -2.00 -1.45 0.73; Ga -1.66 0.03 -2.00; O -1.02 2.09 1.29; Ga 0.80 2.24 1.26; O 2.10 1.82 0.01; O -1.08 -2.62 -0.49; Ga 2.80 0.29 -0.81; O -2.88 -0.69 -0.73; Ga 0.43 1.98 -2.50; O -2.48 -0.36 2.20; O 2.64 -0.95 1.81; O -1.08 -1.42 -2.92", "imaginary_wavenumber_cm⁻¹": 1294}, "end": {"hydrogen_is": "one H on metal and a hydroxyl", "hydrogen": [{"nearest_O_Å": 0.98, "next_O_Å": 2.01, "between_those_O_Å": 2.96, "nearest_O's_metals": "Ga at 1.89 Å (4 O), Ga at 1.95 Å (4 O)", "other_H_Å": 5.103, "Bader_charge_e": 0.61}, {"nearest_O_Å": 2.318, "its_metals": "Ga at 1.55 Å (3 O)", "other_H_Å": 5.103, "Bader_charge_e": -0.4}], "trapped_electrons": {"of_the_highest_filled_level": "Ga with 3 O has 24% (and gains 0.80 e), Ga with 4 O has 15% (and gains 0.44 e)", "closest_of_those_metals": "Ga–Ga at 2.54 Å, against 3.10 in the perfect film"}}, "end_over_the_start_eV": {"r²SCAN": 0.02, "HSE06": -0.02, "DD-PBE0": 0.02, "HISS": 0.09, "HSE06, relaxed": -0.02}, "barrier_eV": {"r²SCAN": 1.32, "HSE06": 1.36, "DD-PBE0": 1.43, "HISS": 1.54, "HSE06, relaxed": 1.37}, "barrier's_range_across_methods": {"eV": 0.22, "percent_of_their_mean": 16}, "zero-point_change_eV": -0.09, "rates": {"100 °C": {"prefactor_THz": 290.0, "log10_of_the_rate_per_second": {"r²SCAN": -3.4, "HSE06": -4.0, "DD-PBE0": -4.8, "HISS": -6.3, "HSE06, relaxed": -4.0}, "range_in_decades": 3.0, "H's_rate_over_D's": 4.5}, "250 °C": {"prefactor_THz": 78.0, "log10_of_the_rate_per_second": {"r²SCAN": 1.2, "HSE06": 0.8, "DD-PBE0": 0.1, "HISS": -0.9, "HSE06, relaxed": 0.7}, "range_in_decades": 2.1, "H's_rate_over_D's": 2.3}, "400 °C": {"prefactor_THz": 48.0, "log10_of_the_rate_per_second": {"r²SCAN": 3.8, "HSE06": 3.5, "DD-PBE0": 3.0, "HISS": 2.1, "HSE06, relaxed": 3.4}, "range_in_decades": 1.7, "H's_rate_over_D's": 1.9}}}]}], "note_on_the_runs": "A run of rough relaxations has up to four, with the time of all and the steps of the longest.", "run_times": ["rough r²SCAN relaxations of a search, in our DFT code, 16 runs (181 atoms): 387 to 1,415 s each on 8 vCPUs (AMD EPYC, Intel Xeon).", "rough r²SCAN bands, with their saddles and descents, in our DFT code, 28 runs (181 atoms): 188 to 3,312 s each on 8 vCPUs (AMD EPYC, Intel Xeon).", "r²SCAN saddle search and single point, in our DFT code, 3 runs (181 atoms): 205 to 302 s each on 8 vCPUs (AMD EPYC, Intel Xeon).", "single points in HSE06, DD-PBE0, HISS, with the search for lower states, in our DFT code, 6 runs (181 atoms): 35 to 39 s each on one H200.", "HSE06 saddle search and single point, in our DFT code, 3 runs (181 atoms): 24 to 44 s each on one H200.", "r²SCAN relaxation and single point, in our DFT code, 3 runs (181 atoms): 175 to 245 s each on 8 vCPUs (AMD EPYC, Intel Xeon).", "HSE06 relaxation and single point, in our DFT code, 3 runs (181 atoms): 20 to 25 s each on one H200.", "the whole cell's rough r²SCAN force constants, by finite differences, in our DFT code, 4 runs (181 atoms): 163 to 198 s each on one H200."]}